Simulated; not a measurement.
{"formula": "ZnSe", "space_group": "P6_3mc", "property": "infrared spectrum", "method": {"name": "r²SCAN, from the harmonic vibrations at Γ and the Born charges", "program": "dft", "known_error": "In our tests of r²SCAN on 200 measured infrared and Raman lines of 41 crystals, half of the frequencies were within 1.6% and nine in ten within 7%, soft ones worst, but no intensity was compared with a measurement."}, "notes": ["By symmetry, the optical modes are 8E2, seen in Raman spectra alone; 7A1 + 7E1, seen in both Raman and infrared spectra; and 8B1, seen in neither.", "Only a few kinds of bond are examined in naming a mode's motion, so it may also stretch others.", "The lines are at their harmonic, transverse frequencies. Stability away from Γ wasn't calculated. Intensities are areas, averaged over directions and for a mole of the formula as it's written. A relative one has the largest as 100, and is null where symmetry forbids the line. Brackets give the direction of the field that is absorbed. Only the main shares of the kinetic energy are given.", "The remaining notes are on the crystal's structure and ground state.", "A crystal with this formula and space group has been made, but this one began from another, predicted structure, and needn't have the same arrangement of atoms.", "The gap in r²SCAN is typically 20 to 30% too narrow, by our tests."], "structure": {"cell": {"a": 4.005, "c": 26.191}, "sites": [["Zn", "2a", 0, 0, 0], ["Zn", "2b", "1/3", "2/3", 0.1249], ["Zn", "2b", "1/3", "2/3", 0.3752], ["Zn", "2b", "1/3", "2/3", 0.75], ["Se", "2a", 0, 0, 0.0937], ["Se", "2b", "1/3", "2/3", 0.2185], ["Se", "2b", "1/3", "2/3", 0.4688], ["Se", "2b", "1/3", "2/3", 0.8439]], "relaxed_in": "r²SCAN", "starting_structure": "a guess, made by putting other elements into another crystal's structure, and relaxing or resizing it with learned potentials"}, "values": {"infrared_active_lines": 14, "strongest_line_cm-1": 205, "its_intensity_km_per_mol": 214, "total_intensity_km_per_mol": 343, "highest_polar_longitudinal_frequency_cm-1": 249, "lines": [{"frequency_cm-1": 26, "symmetry": "E2", "relative_intensity": null, "raman_active": true, "kinetic_energy": "Se 53%, Zn 47%"}, {"frequency_cm-1": 27, "symmetry": "E2", "relative_intensity": null, "raman_active": true, "kinetic_energy": "Se 53%, Zn 47%"}, {"frequency_cm-1": 44, "symmetry": "E1 (⊥ c)", "relative_intensity": 0, "raman_active": true, "kinetic_energy": "Se 51%, Zn 49%"}, {"frequency_cm-1": 45, "symmetry": "E1 (⊥ c)", "relative_intensity": 0, "raman_active": true, "kinetic_energy": "Se 51%, Zn 49%"}, {"frequency_cm-1": 53, "symmetry": "E2", "relative_intensity": null, "raman_active": true, "kinetic_energy": "Zn 51%, Se 49%"}, {"frequency_cm-1": 53, "symmetry": "E2", "relative_intensity": null, "raman_active": true, "kinetic_energy": "Zn 51%, Se 49%"}, {"frequency_cm-1": 55, "symmetry": "E1 (⊥ c)", "relative_intensity": 0, "raman_active": true, "kinetic_energy": "Zn 52%, Se 48%"}, {"frequency_cm-1": 60, "symmetry": "B1", "relative_intensity": null, "raman_active": false, "kinetic_energy": "Se 54%, Zn 46%"}, {"frequency_cm-1": 60, "symmetry": "B1", "relative_intensity": null, "raman_active": false, "kinetic_energy": "Se 54%, Zn 46%"}, {"frequency_cm-1": 113, "symmetry": "A1 (∥ c)", "relative_intensity": 0, "raman_active": true, "kinetic_energy": "Se 51%, Zn 49%"}, {"frequency_cm-1": 114, "symmetry": "A1 (∥ c)", "relative_intensity": 0, "raman_active": true, "kinetic_energy": "Se 51%, Zn 49%"}, {"frequency_cm-1": 154, "symmetry": "B1", "relative_intensity": null, "raman_active": false, "kinetic_energy": "Zn 56%, Se 44%"}, {"frequency_cm-1": 154, "symmetry": "B1", "relative_intensity": null, "raman_active": false, "kinetic_energy": "Zn 55%, Se 45%"}, {"frequency_cm-1": 173, "symmetry": "A1 (∥ c)", "relative_intensity": 0, "raman_active": true, "kinetic_energy": "Zn 64%, Se 36%"}, {"frequency_cm-1": 202, "symmetry": "E1 (⊥ c)", "relative_intensity": 2, "raman_active": true, "kinetic_energy": "Zn 51%, Se 49%", "motion": "stretches Zn–Se"}, {"frequency_cm-1": 203, "symmetry": "E2", "relative_intensity": null, "raman_active": true, "kinetic_energy": "Zn 51%, Se 49%", "motion": "stretches Zn–Se"}, {"frequency_cm-1": 204, "symmetry": "A1 (∥ c)", "relative_intensity": 54, "raman_active": true, "kinetic_energy": "Zn 55%, Se 45%", "motion": "stretches Zn–Se"}, {"frequency_cm-1": 205, "symmetry": "E2", "relative_intensity": null, "raman_active": true, "kinetic_energy": "Zn 53%, Se 47%", "motion": "stretches Zn–Se"}, {"frequency_cm-1": 205, "symmetry": "E1 (⊥ c)", "relative_intensity": 100, "raman_active": true, "kinetic_energy": "Zn 54%, Se 46%", "motion": "stretches Zn–Se"}, {"frequency_cm-1": 205, "symmetry": "E1 (⊥ c)", "relative_intensity": 2, "raman_active": true, "kinetic_energy": "Zn 51%, Se 49%", "motion": "stretches Zn–Se"}, {"frequency_cm-1": 205, "symmetry": "E2", "relative_intensity": null, "raman_active": true, "kinetic_energy": "Zn 52%, Se 48%", "motion": "stretches Zn–Se"}, {"frequency_cm-1": 206, "symmetry": "E2", "relative_intensity": null, "raman_active": true, "kinetic_energy": "Se 51%, Zn 49%", "motion": "stretches Zn–Se"}, {"frequency_cm-1": 206, "symmetry": "E1 (⊥ c)", "relative_intensity": 2, "raman_active": true, "kinetic_energy": "Se 51%, Zn 49%", "motion": "stretches Zn–Se"}, {"frequency_cm-1": 213, "symmetry": "A1 (∥ c)", "relative_intensity": 0, "raman_active": true, "kinetic_energy": "Se 64%, Zn 36%", "motion": "stretches Zn–Se"}, {"frequency_cm-1": 223, "symmetry": "B1", "relative_intensity": null, "raman_active": false, "kinetic_energy": "Se 56%, Zn 44%", "motion": "stretches Zn–Se"}, {"frequency_cm-1": 223, "symmetry": "B1", "relative_intensity": null, "raman_active": false, "kinetic_energy": "Se 55%, Zn 45%", "motion": "stretches Zn–Se"}, {"frequency_cm-1": 236, "symmetry": "A1 (∥ c)", "relative_intensity": 0, "raman_active": true, "kinetic_energy": "Zn 51%, Se 49%", "motion": "stretches Zn–Se"}, {"frequency_cm-1": 237, "symmetry": "A1 (∥ c)", "relative_intensity": 0, "raman_active": true, "kinetic_energy": "Zn 51%, Se 49%", "motion": "stretches Zn–Se"}, {"frequency_cm-1": 246, "symmetry": "B1", "relative_intensity": null, "raman_active": false, "kinetic_energy": "Zn 54%, Se 46%", "motion": "stretches Zn–Se"}, {"frequency_cm-1": 246, "symmetry": "B1", "relative_intensity": null, "raman_active": false, "kinetic_energy": "Zn 54%, Se 46%", "motion": "stretches Zn–Se"}]}, "measured": ["Measured on ZnSe (F-43m): zone-centre LO phonon 252 cm⁻¹.", "Measured on ZnSe (zincblende, F-43m): zone-centre LO phonon 246 cm⁻¹ (infrared lattice spectra)."], "ground_state": {"method": "r²SCAN", "program": "dft", "energy_above_hull_meV_per_atom": 0, "magnetic_order": "none"}, "notes_on_the_results": {"notes": ["The Born charges, as means over directions and each element's atoms, are 2.05 for Zn and −2.05 for Se."]}, "run_times": {"this_property": ["r²SCAN DFPT Γ-point phonons, permittivity and Born charges with their ground state (16 atoms, 49 k-points, 200-point k-mesh for the density and further k-points of its own for the field's response): 93 s on 16 vCPUs (AMD EPYC)."]}}